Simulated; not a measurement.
{"series": "Ordered monolayers: R = benzyl; bare monoclinic ZrO₂(-111); 2.25 molecules per nm²", "what_changes": "the head", "about": "These values are gathered from the members' own records, and the series may have further members that aren't given here. A pair of members is compared in the methods that have both. The methods disagree on it if two put it in opposite orders, each by more than any stated margin, and it's otherwise too close to tell if one is within that margin. Signs are counted likewise. A percentage is null where the mean size is within the margin. Agreement between methods doesn't show that they're right.", "quantities": [{"quantity": "the energy of the equation, per molecule, in eV", "methods_and_checks": ["Plane-wave PAW DFT in VASP 6.6.1, at 0 K with no vibrations. rev-vdW-DF2 relaxed the structures, and r²SCAN+rVV10, optB88-vdW and BEEF-vdW are single points on those. These calculations missed our marks against measured monolayers, as their changes of work function are off by 69 to 87%, mostly too negative, and their energies are unchecked. A second, harder search of 55 random layers found a packing over 0.1 eV lower for 3 of them, by up to 0.3 eV (16%). It moved their changes of work function, which depend strongly on the packing, by about 0.14 eV (12%) on average, and by up to 1.6 eV."], "members": [{"member": "R–COOH → RCOO* + H*", "rev-vdW-DF2": -2.92, "r²SCAN+rVV10": -3.25, "optB88-vdW": -3.21, "BEEF-vdW": -2.35}, {"member": "R–PO(OH)₂ → RPO₃H* + H*", "note": "Protons moved as it relaxed. In each cell the molecules have given 2 to the face, where by the equation they give 1. The values are of the relaxed structure.", "rev-vdW-DF2": -3.83, "r²SCAN+rVV10": -4.28, "optB88-vdW": -4.13, "BEEF-vdW": -3.09}, {"member": "R–SH → RS* + H*", "rev-vdW-DF2": -1.89, "r²SCAN+rVV10": -2.14, "optB88-vdW": -2.08, "BEEF-vdW": -1.3}], "agreement": {"margin": 0.1, "all methods": {"on_each_member's_sign": {"agree": 3, "disagree": 0}, "on_each_pair's_order": {"agree": 3, "disagree": 0}}, "r²SCAN+rVV10 against rev-vdW-DF2": {"on_each_member's_sign": {"agree": 3, "disagree": 0}, "on_each_pair's_order": {"agree": 3, "disagree": 0}, "mean_difference": -0.343, "mean_absolute_difference_as_percent_of_the_mean_size": 11.9, "mean_absolute_difference_in_changes_between_members_as_percent_of_their_mean_size": 10.3}, "optB88-vdW against rev-vdW-DF2": {"on_each_member's_sign": {"agree": 3, "disagree": 0}, "on_each_pair's_order": {"agree": 3, "disagree": 0}, "mean_difference": -0.26, "mean_absolute_difference_as_percent_of_the_mean_size": 9.0, "mean_absolute_difference_in_changes_between_members_as_percent_of_their_mean_size": 5.7}, "BEEF-vdW against rev-vdW-DF2": {"on_each_member's_sign": {"agree": 3, "disagree": 0}, "on_each_pair's_order": {"agree": 3, "disagree": 0}, "mean_difference": 0.633, "mean_absolute_difference_as_percent_of_the_mean_size": 22.0, "mean_absolute_difference_in_changes_between_members_as_percent_of_their_mean_size": 8.8}}}, {"quantity": "the change of work function, in eV", "methods_and_checks": ["Plane-wave PAW DFT in VASP 6.6.1, at 0 K with no vibrations. rev-vdW-DF2 relaxed the structures, and r²SCAN+rVV10, optB88-vdW and BEEF-vdW are single points on those. These calculations missed our marks against measured monolayers, as their changes of work function are off by 69 to 87%, mostly too negative, and their energies are unchecked. A second, harder search of 55 random layers found a packing over 0.1 eV lower for 3 of them, by up to 0.3 eV (16%). It moved their changes of work function, which depend strongly on the packing, by about 0.14 eV (12%) on average, and by up to 1.6 eV."], "members": [{"member": "R–COOH → RCOO* + H*", "rev-vdW-DF2": -1.13, "r²SCAN+rVV10": -1.11, "optB88-vdW": -1.13, "BEEF-vdW": -1.06}, {"member": "R–PO(OH)₂ → RPO₃H* + H*", "note": "Protons moved as it relaxed. In each cell the molecules have given 2 to the face, where by the equation they give 1. The values are of the relaxed structure.", "rev-vdW-DF2": -0.68, "r²SCAN+rVV10": -0.61, "optB88-vdW": -0.67, "BEEF-vdW": -0.58}, {"member": "R–SH → RS* + H*", "rev-vdW-DF2": -0.48, "r²SCAN+rVV10": -0.43, "optB88-vdW": -0.47, "BEEF-vdW": -0.41}], "agreement": {"margin": 0.3, "all methods": {"on_each_member's_sign": {"agree": 3, "disagree": 0}, "on_each_pair's_order": {"agree": 2, "disagree": 0, "too_close_to_tell": 1}}, "r²SCAN+rVV10 against rev-vdW-DF2": {"on_each_member's_sign": {"agree": 3, "disagree": 0}, "on_each_pair's_order": {"agree": 2, "disagree": 0, "too_close_to_tell": 1}, "mean_difference": 0.0467, "mean_absolute_difference_as_percent_of_the_mean_size": 6.1, "mean_absolute_difference_in_changes_between_members_as_percent_of_their_mean_size": 7.7}, "optB88-vdW against rev-vdW-DF2": {"on_each_member's_sign": {"agree": 3, "disagree": 0}, "on_each_pair's_order": {"agree": 2, "disagree": 0, "too_close_to_tell": 1}, "mean_difference": 0.00667, "mean_absolute_difference_as_percent_of_the_mean_size": 0.9, "mean_absolute_difference_in_changes_between_members_as_percent_of_their_mean_size": 1.5}, "BEEF-vdW against rev-vdW-DF2": {"on_each_member's_sign": {"agree": 3, "disagree": 0}, "on_each_pair's_order": {"agree": 2, "disagree": 0, "too_close_to_tell": 1}, "mean_difference": 0.08, "mean_absolute_difference_as_percent_of_the_mean_size": 10.5, "mean_absolute_difference_in_changes_between_members_as_percent_of_their_mean_size": 4.6}}}]}